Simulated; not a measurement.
{"series": "The ideal strength of D5₁₃ crystals in shear on (1 1 -2 0) along [0 0 0 1]", "what_changes": "the crystal", "about": "These values are gathered from the members' own records, and the series may have further members that aren't given here. A pair of members is compared in the methods that have both. The methods disagree on it if two put it in opposite orders, each by more than any stated margin, and it's otherwise too close to tell if one is within that margin. Signs are counted likewise. A percentage is null where the mean size is within the margin. Agreement between methods doesn't show that they're right.", "quantities": [{"quantity": "the peak stress, in GPa", "methods_and_checks": ["The ideal strength is the first peak of the true stress against the engineering strain, along a path that keeps the cell's periodicity and the symmetry that the load leaves. It is an upper bound for a crystal with no defects, and real ones usually fail far below it. Each functional followed its own path in VASP 6.6.1 (a patched build). On the cases calculated so far, the main method missed its check against published measurements, most of them taken from abstracts or at second hand: a crystal's lowest limit in shear differed from the stress at an indenter's first pop-in by 38% (1.9 GPa) at the median of 22 crystals, and was the higher in 12, and the order was right in 83% of the pairs whose measurements differ by over 30%."], "members": [{"member": "D5₁₃ Ni2Al3", "r2SCAN": 14.4, "PBEsol": 13.3, "RPBE": 11.6}, {"member": "D5₁₃ Pd2Al3", "r2SCAN": 9.44, "PBEsol": 8.73, "RPBE": 7.38}], "agreement": {"margin": 0.2, "all methods": {"on_each_member's_sign": {"agree": 2, "disagree": 0}, "on_each_pair's_order": {"agree": 1, "disagree": 0}}, "PBEsol against r2SCAN": {"on_each_member's_sign": {"agree": 2, "disagree": 0}, "on_each_pair's_order": {"agree": 1, "disagree": 0}, "mean_difference": -0.905, "mean_absolute_difference_as_percent_of_the_mean_size": 7.6, "mean_absolute_difference_in_changes_between_members_as_percent_of_their_mean_size": 7.9}, "RPBE against r2SCAN": {"on_each_member's_sign": {"agree": 2, "disagree": 0}, "on_each_pair's_order": {"agree": 1, "disagree": 0}, "mean_difference": -2.43, "mean_absolute_difference_as_percent_of_the_mean_size": 20.4, "mean_absolute_difference_in_changes_between_members_as_percent_of_their_mean_size": 14.9}}}, {"quantity": "the strain at the peak, in per cent", "methods_and_checks": ["The ideal strength is the first peak of the true stress against the engineering strain, along a path that keeps the cell's periodicity and the symmetry that the load leaves. It is an upper bound for a crystal with no defects, and real ones usually fail far below it. Each functional followed its own path in VASP 6.6.1 (a patched build). On the cases calculated so far, the main method missed its check against published measurements, most of them taken from abstracts or at second hand: a crystal's lowest limit in shear differed from the stress at an indenter's first pop-in by 38% (1.9 GPa) at the median of 22 crystals, and was the higher in 12, and the order was right in 83% of the pairs whose measurements differ by over 30%."], "members": [{"member": "D5₁₃ Ni2Al3", "r2SCAN": 19.2, "PBEsol": 19.3, "RPBE": 19.2}, {"member": "D5₁₃ Pd2Al3", "r2SCAN": 17.5, "PBEsol": 17.5, "RPBE": 16.4}], "agreement": {"margin": 2.0, "all methods": {"on_each_member's_sign": {"agree": 2, "disagree": 0}, "on_each_pair's_order": {"agree": 0, "disagree": 0, "too_close_to_tell": 1}}, "PBEsol against r2SCAN": {"on_each_member's_sign": {"agree": 2, "disagree": 0}, "on_each_pair's_order": {"agree": 0, "disagree": 0, "too_close_to_tell": 1}, "mean_difference": 0.05, "mean_absolute_difference_as_percent_of_the_mean_size": 0.3, "mean_absolute_difference_in_changes_between_members_as_percent_of_their_mean_size": null}, "RPBE against r2SCAN": {"on_each_member's_sign": {"agree": 2, "disagree": 0}, "on_each_pair's_order": {"agree": 0, "disagree": 0, "too_close_to_tell": 1}, "mean_difference": -0.55, "mean_absolute_difference_as_percent_of_the_mean_size": 3.0, "mean_absolute_difference_in_changes_between_members_as_percent_of_their_mean_size": null}}}]}